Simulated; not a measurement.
{"formula": "FrRb4Au5", "space_group": "P4/mmm", "property": "effective masses", "method": {"name": "r²SCAN without spin–orbit coupling or phonons, as the bare bands' conductivity masses, averaged over each edge's carriers at 300 K", "program": "The DFT code and BoltzTraP2 26.3.1", "known_error": "In our tests against HSE06 with spin–orbit coupling, r²SCAN's mean masses were 8% off for the electrons of 12 semiconductors and 13% off for the holes of nine, which were mostly too light."}, "notes": ["A carrier's mass is the harmonic mean over directions.", "The distance to the next band is the least at one k-point, among the states within 0.1 eV of the edge.", "Spin–orbit coupling on its heavy atoms can change the masses markedly.", "The remaining notes are on the crystal's structure and ground state.", "Nearly all the compounds of Fr from which the hull is built are copies of like elements' compounds, so a missing competing phase is likelier than usual.", "In an intermetallic compound, boride, carbide or silicide of a transition metal, the gap in r²SCAN can be too wide as well as too narrow."], "structure": {"cell": {"a": 4.152, "c": 20.67}, "sites": [["Fr", "1a", 0, 0, 0], ["Rb", "2g", 0, 0, 0.2065], ["Rb", "2g", 0, 0, 0.402], ["Au", "1d", 0.5, 0.5, 0.5], ["Au", "2h", 0.5, 0.5, 0.111], ["Au", "2h", 0.5, 0.5, 0.3039]], "relaxed_in": "r²SCAN", "starting_structure": "a guess, made by putting other elements into another crystal's structure, with its cell estimated from like compounds, by learned potentials and a fit to DFT's volumes"}, "values": {"electron_mass_mₑ": 0.26, "electron_masses_by_direction_mₑ": {"in the ab plane": 0.24, "along c": 0.31}, "electron_density_of_states_mass_mₑ": 0.56, "effective_density_of_conduction_states_at_300_K_per_cm3": 1.1e+19, "conduction_bottom_at": "X", "distance_to_the_next_conduction_band_eV": 0.27, "hole_mass_mₑ": 0.22, "hole_masses_by_direction_mₑ": {"in the ab plane": 0.22, "along c": 0.21}, "hole_density_of_states_mass_mₑ": 0.21, "effective_density_of_valence_states_at_300_K_per_cm3": 2.4e+18, "valence_top_at": "A", "distance_to_the_next_valence_band_eV": 0.52}, "ground_state": {"method": "r²SCAN", "program": "dft", "energy_above_hull_meV_per_atom": 23, "magnetic_order": "none"}, "run_times": {"this_property": ["r²SCAN single point with band energies (10 atoms, 64 k-points, bands at 28 k-points): 12 s on 4 vCPUs (AMD EPYC).", "r²SCAN single point with band energies, 5 runs (10 atoms, 64 k-points): from 15 s (bands at 109 k-points) to 47 s (bands at 320 k-points) on 16 vCPUs, summing to 2.8 min.", "BoltzTraP2, band interpolation and Boltzmann transport (10 atoms, 4 bands, 514 irreducible k-points): 8 s on 4 vCPUs (Intel Xeon).", "Together these used 45 vCPU-minutes."]}}